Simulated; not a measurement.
{"series": "Core-level shifts of the host's atoms around a guest on a site of Hf in Hf₀.₅Zr₀.₅O₂ in hafnia's polar orthorhombic form, with Hf and Zr in alternate (001) planes", "what_changes": "the guest and the charge, and with them at times the shape or the kind of site", "about": "These values are gathered from the members' own records, and the series may have further members that aren't given here. A pair of members is compared in the methods that have both. The methods disagree on it if two put it in opposite orders, each by more than any stated margin, and it's otherwise too close to tell if one is within that margin. Signs are counted likewise. A percentage is null where the mean size is within the margin. Agreement between methods doesn't show that they're right.", "quantities": [{"quantity": "the O 1s shift of any O that is bonded to H, or else of the defect's own O, or else of the one whose bonds it changes most, or if our count of bonds finds none, of the one within 5.5 Å that has the largest initial-state shift, against its own site in the perfect crystal (or, if it's on none, the mean of the sites), in eV", "methods_and_checks": ["Each is a ΔSCF shift in VASP, with a whole core hole, on r²SCAN's structure in a cell of 144 sites, and is positive for a higher binding energy. A small v is a vacancy. This method missed its lab check: r²SCAN's shifts of hosts' atoms were a mean 56% off those measured for the same bonds at surfaces, at interfaces and in films, mostly too large at charged defects and too small at neutral ones, and its shifts of guests were 89% off. That of Si–H in silicon had the wrong sign, and no metal's line was checked."], "members": [{"member": "Ag_Hf(-1)", "note": "The O is on or near a site of its own, 2.0 Å from the nearest part of the defect, and has 1 Ag at 2.02 Å, 1 Hf at 2.14 Å and 1 Zr at 2.17 Å. With the hole the far atoms feel only part of the charge that they do of a hole in the perfect crystal (73% in PBEsol). So some charge may have fallen towards that hole, or another final state may lie close by, and this shift is less sure.", "r²SCAN": -0.31, "HSE06": -0.25, "PBEsol": -0.28}, {"member": "Ag_Hf(-3)", "note": "The O is on or near a site of its own, 2.3 Å from the nearest part of the defect, and has 2 Zr at 2.09 to 2.11 Å, 1 Hf at 2.15 Å and 1 Ag at 2.32 Å.", "r²SCAN": -0.99, "HSE06": -1.06, "PBEsol": -0.92}, {"member": "Al_Hf(-1)", "note": "The O is on or near a site of its own, 2.0 Å from the nearest part of the defect, and has 1 Al at 2.04 Å, 2 Zr at 2.10 to 2.26 Å and 1 Hf at 2.33 Å.", "r²SCAN": -0.49, "HSE06": -0.53, "PBEsol": -0.48}, {"member": "Au_Hf(-1)", "note": "The O is on or near a site of its own, 2.0 Å from the nearest part of the defect, and has 1 Au at 2.00 Å, 1 Hf at 2.14 Å and 1 Zr at 2.18 Å. Another O's initial-state shift in r²SCAN is the other way, -0.73 eV against this one's +0.55.", "r²SCAN": 0.1, "HSE06": 0.13, "PBEsol": 0.13}, {"member": "Au_Hf(-3)", "note": "The O is on or near a site of its own, 2.0 Å from the nearest part of the defect, and has 1 Au at 2.02 Å, 2 Zr at 2.05 to 2.50 Å, 1 Hf at 2.19 Å and 2 O at 2.44 to 2.48 Å.", "r²SCAN": -0.22, "HSE06": -0.23, "PBEsol": -0.13}, {"member": "Cu_Hf(-3)", "note": "The O is on or near a site of its own, 2.1 Å from the nearest part of the defect, and has 1 Hf at 1.98 Å, 1 Zr at 2.05 Å and 1 Cu at 2.11 Å.", "r²SCAN": -0.76, "HSE06": -0.84, "PBEsol": -0.7}, {"member": "Ga_Hf(-1)", "note": "The O is on or near a site of its own, 2.1 Å from the nearest part of the defect, and has 1 Ga at 2.10 Å, 2 Zr at 2.11 to 2.26 Å and 1 Hf at 2.29 Å.", "r²SCAN": -0.47, "HSE06": -0.5, "PBEsol": -0.46}, {"member": "Ge_Hf(-2)", "note": "The O is on or near a site of its own, 2.0 Å from the nearest part of the defect, and has 1 Ge at 1.96 Å, 1 Hf at 2.08 Å and 1 Zr at 2.11 Å.", "r²SCAN": -0.45, "HSE06": -0.5, "PBEsol": -0.43}, {"member": "Ge_Hf(0)", "note": "The O is on or near a site of its own, 1.9 Å from the nearest part of the defect, and has 1 Ge at 1.86 Å, 1 Hf at 2.22 Å and 1 Zr at 2.26 Å. Another O shifts the other way, by -0.58 eV in r²SCAN.", "r²SCAN": 0.28, "HSE06": 0.28, "PBEsol": 0.26}, {"member": "La_Hf(-1)", "note": "The O is on or near a site of its own, 2.4 Å from the nearest part of the defect, and has 2 Zr at 2.11 to 2.24 Å, 1 Hf at 2.15 Å and 1 La at 2.43 Å.", "r²SCAN": -0.49, "HSE06": -0.5, "PBEsol": -0.46}, {"member": "Mg_Hf(-2)", "note": "The O is on or near a site of its own, 2.3 Å from the nearest part of the defect, and has 2 Zr at 2.07 to 2.21 Å, 1 Hf at 2.15 Å and 1 Mg at 2.29 Å.", "r²SCAN": -0.77, "HSE06": -0.82, "PBEsol": -0.76}, {"member": "Pt_Hf(-2)", "note": "The O is on or near a site of its own, 2.0 Å from the nearest part of the defect, and has 1 Pt at 1.98 Å, 1 Hf at 2.07 Å and 1 Zr at 2.12 Å.", "r²SCAN": -0.02, "HSE06": -0.05, "PBEsol": 0.06}, {"member": "Pt_Hf(-4)", "note": "The O is on or near a site of its own, 2.0 Å from the nearest part of the defect, and has 1 Pt at 2.03 Å, 2 Zr at 2.06 to 2.57 Å, 1 Hf at 2.10 Å and 2 O at 2.52 to 2.53 Å.", "r²SCAN": -0.41, "HSE06": -0.45, "PBEsol": -0.31}, {"member": "Pt_Hf(0)", "note": "The O is on or near a site of its own, 2.0 Å from the nearest part of the defect, and has 1 Pt at 2.00 Å and 2 Zr at 2.04 to 2.21 Å. Another O shifts the other way, by -0.59 eV in r²SCAN.", "r²SCAN": 0.46, "HSE06": 0.5, "PBEsol": 0.48}, {"member": "Rh_Hf(-1)", "note": "The O is on or near a site of its own, 2.0 Å from the nearest part of the defect, and has 1 Rh at 1.99 Å and 2 Zr at 2.02 to 2.16 Å. Another O shifts the other way, by -0.68 eV in r²SCAN.", "r²SCAN": 0.09, "HSE06": 0.09, "PBEsol": 0.13}, {"member": "Rh_Hf(-3)", "note": "The O is on or near a site of its own, 2.1 Å from the nearest part of the defect, and has 1 Rh at 2.07 Å, 1 Hf at 2.08 Å and 2 Zr at 2.10 to 2.26 Å.", "r²SCAN": -0.54, "HSE06": -0.58, "PBEsol": -0.45}, {"member": "Sb_Hf(+1)", "note": "The O is on or near a site of its own, 2.0 Å from the nearest part of the defect, and has 1 Sb at 1.96 Å, 1 Hf at 2.22 Å and 1 Zr at 2.27 Å.", "r²SCAN": 0.73, "HSE06": 0.76, "PBEsol": 0.67}, {"member": "Sb_Hf(-1)", "note": "The O is on or near a site of its own, 2.3 Å from the nearest part of the defect, and has 2 Zr at 2.12 to 2.16 Å, 1 Hf at 2.20 Å and 1 Sb at 2.32 Å.", "r²SCAN": -0.54, "HSE06": -0.58}, {"member": "Sc_Hf(-1)", "note": "The O is on or near a site of its own, 2.2 Å from the nearest part of the defect, and has 2 Zr at 2.10 to 2.24 Å, 1 Hf at 2.19 Å and 1 Sc at 2.19 Å.", "r²SCAN": -0.43, "HSE06": -0.44, "PBEsol": -0.41}, {"member": "Si_Hf(0)", "note": "The O is on or near a site of its own, 1.6 Å from the nearest part of the defect, and has 1 Si at 1.62 Å, 1 Hf at 2.28 Å and 1 Zr at 2.30 Å. Another O shifts the other way, by -0.77 eV in r²SCAN.", "r²SCAN": 1.19, "HSE06": 1.2, "PBEsol": 1.1}, {"member": "Sr_Hf(-2)", "note": "The O is on or near a site of its own, 2.3 Å from the nearest part of the defect, and has 1 Zr at 1.99 Å, 1 Hf at 2.01 Å and 1 Sr at 2.26 Å.", "r²SCAN": -0.78, "HSE06": -0.81, "PBEsol": -0.74}, {"member": "Sr_Hf(0)", "note": "The O is on or near a site of its own, 2.6 Å from the nearest part of the defect, and has 1 O at 1.49 Å, 1 Hf at 2.13 Å, 1 Zr at 2.19 Å and 1 Sr at 2.61 Å. With the hole the lowest empty level lies only 0.09 eV in r²SCAN and 0.06 eV in PBEsol above the highest filled one, at this k-point, and the far atoms feel only part of the charge that they do of a hole in the perfect crystal (68% in PBEsol). So some charge may have fallen towards that hole, or another final state may lie close by, and this shift is less sure.", "r²SCAN": 3.09, "HSE06": 3.38, "PBEsol": 2.88}, {"member": "Ta_Hf(+1)", "note": "The O is on or near a site of its own, 1.9 Å from the nearest part of the defect, and has 1 Ta at 1.93 Å, 1 Hf at 2.22 Å and 1 Zr at 2.27 Å.", "r²SCAN": 0.57, "HSE06": 0.59, "PBEsol": 0.54}, {"member": "Ti_Hf(0)", "note": "The O is on or near a site of its own, 1.9 Å from the nearest part of the defect, and has 1 Ti at 1.87 Å, 1 Hf at 2.21 Å and 1 Zr at 2.26 Å. Another O shifts the other way, by -0.34 eV in r²SCAN.", "r²SCAN": 0.04, "HSE06": 0.06, "PBEsol": 0.03}, {"member": "W_Hf(+2)", "note": "The O is on or near a site of its own, 1.8 Å from the nearest part of the defect, and has 1 W at 1.84 Å, 1 Hf at 2.32 Å and 1 Zr at 2.39 Å.", "r²SCAN": 1.27, "HSE06": 1.33, "PBEsol": 1.19}, {"member": "Y_Hf(-1)", "note": "The O is on or near a site of its own, 2.2 Å from the nearest part of the defect, and has 1 Zr at 2.06 Å, 1 Hf at 2.07 Å and 1 Y at 2.16 Å.", "r²SCAN": -0.41, "HSE06": -0.42, "PBEsol": -0.39}, {"member": "Zn_Hf(-2)", "note": "The O is on or near a site of its own, 2.1 Å from the nearest part of the defect, and has 1 Zn at 2.10 Å, 2 Zr at 2.13 to 2.22 Å and 1 Hf at 2.21 Å.", "r²SCAN": -0.67, "HSE06": -0.72, "PBEsol": -0.63}], "agreement": {"margin": 0.1, "all methods": {"on_each_member's_sign": {"agree": 23, "disagree": 0, "too_close_to_tell": 4}, "on_each_pair's_order": {"agree": 302, "disagree": 0, "too_close_to_tell": 49}}, "HSE06 against r²SCAN": {"on_each_member's_sign": {"agree": 23, "disagree": 0, "too_close_to_tell": 4}, "on_each_pair's_order": {"agree": 306, "disagree": 0, "too_close_to_tell": 45}, "mean_difference": -0.00111, "mean_absolute_difference_as_percent_of_the_mean_size": 6.9, "mean_absolute_difference_in_changes_between_members_as_percent_of_their_mean_size": 7.4}, "PBEsol against r²SCAN": {"on_each_member's_sign": {"agree": 22, "disagree": 0, "too_close_to_tell": 4}, "on_each_pair's_order": {"agree": 282, "disagree": 0, "too_close_to_tell": 43}, "mean_difference": 0.0119, "mean_absolute_difference_as_percent_of_the_mean_size": 8.2, "mean_absolute_difference_in_changes_between_members_as_percent_of_their_mean_size": 8.0}}}, {"quantity": "the Zr 3d shift of the defect's own Zr, or else of the one whose bonds it changes most, or if our count of bonds finds none, of the one within 5.5 Å that has the largest initial-state shift, against its own site in the perfect crystal (or, if it's on none, the mean of the sites), in eV", "methods_and_checks": ["Each is a ΔSCF shift in VASP, with a whole core hole, on r²SCAN's structure in a cell of 144 sites, and is positive for a higher binding energy. A small v is a vacancy. This method missed its lab check: r²SCAN's shifts of hosts' atoms were a mean 56% off those measured for the same bonds at surfaces, at interfaces and in films, mostly too large at charged defects and too small at neutral ones, and its shifts of guests were 89% off. That of Si–H in silicon had the wrong sign, and no metal's line was checked."], "members": [{"member": "Ag_Hf(-3)", "note": "The Zr is on or near a site of its own, 3.6 Å from the nearest part of the defect, and has 7 O at 1.99 to 2.35 Å. It was chosen for its initial-state shift.", "r²SCAN": -0.72, "HSE06": -0.7, "PBEsol": -0.69}, {"member": "Au_Hf(-3)", "note": "The Zr is on or near a site of its own, 2.8 Å from the nearest part of the defect, and has 7 O at 2.04 to 2.31 Å and 1 Au at 2.84 Å.", "r²SCAN": -0.61, "HSE06": -0.62, "PBEsol": -0.59}, {"member": "Cu_Hf(-3)", "note": "The Zr is on or near a site of its own, 3.2 Å from the nearest part of the defect, and has 7 O at 2.06 to 2.28 Å. It was chosen for its initial-state shift.", "r²SCAN": -0.79, "HSE06": -0.74, "PBEsol": -0.73}, {"member": "La_Hf(-1)", "note": "The Zr is on or near a site of its own, 3.7 Å from the nearest part of the defect, and has 7 O at 2.02 to 2.35 Å. It was chosen for its initial-state shift.", "r²SCAN": -0.32, "HSE06": -0.33, "PBEsol": -0.3}, {"member": "Mg_Hf(-2)", "note": "The Zr is on or near a site of its own, 3.6 Å from the nearest part of the defect, and has 7 O at 1.98 to 2.28 Å. It was chosen for its initial-state shift.", "r²SCAN": -0.45, "HSE06": -0.47, "PBEsol": -0.44}, {"member": "Pt_Hf(-2)", "note": "The Zr is on or near a site of its own, 2.9 Å from the nearest part of the defect, and has 7 O at 2.04 to 2.33 Å and 1 Pt at 2.86 Å.", "r²SCAN": -0.35, "HSE06": -0.31, "PBEsol": -0.35}, {"member": "Rh_Hf(-3)", "note": "The Zr is on or near a site of its own, 2.7 Å from the nearest part of the defect, and has 7 O at 2.07 to 2.32 Å and 1 Rh at 2.74 Å.", "r²SCAN": -0.88, "HSE06": -0.88, "PBEsol": -0.82}, {"member": "Sb_Hf(+1)", "note": "The Zr is on or near a site of its own, 3.5 Å from the nearest part of the defect, and has 7 O at 2.02 to 2.32 Å. It was chosen for its initial-state shift.", "r²SCAN": 0.23, "HSE06": 0.24}, {"member": "Sc_Hf(-1)", "note": "The Zr is on or near a site of its own, 3.7 Å from the nearest part of the defect, and has 7 O at 2.01 to 2.28 Å. It was chosen for its initial-state shift.", "r²SCAN": -0.22, "HSE06": -0.23, "PBEsol": -0.21}, {"member": "Sr_Hf(-2)", "note": "The Zr is on or near a site of its own, 3.7 Å from the nearest part of the defect, and has 7 O at 1.99 to 2.36 Å. It was chosen for its initial-state shift.", "r²SCAN": -0.5, "HSE06": -0.51, "PBEsol": -0.48}, {"member": "Ta_Hf(+1)", "note": "The Zr is on or near a site of its own, 3.7 Å from the nearest part of the defect, and has 7 O at 2.08 to 2.26 Å. It was chosen for its initial-state shift.", "r²SCAN": 0.22, "HSE06": 0.23, "PBEsol": 0.22}, {"member": "W_Hf(+2)", "note": "The Zr is on or near a site of its own, 3.7 Å from the nearest part of the defect, and has 7 O at 2.12 to 2.26 Å. It was chosen for its initial-state shift.", "r²SCAN": 0.43, "HSE06": 0.45, "PBEsol": 0.41}, {"member": "Y_Hf(-1)", "note": "The Zr is on or near a site of its own, 3.7 Å from the nearest part of the defect, and has 7 O at 2.04 to 2.31 Å. It was chosen for its initial-state shift.", "r²SCAN": -0.25, "HSE06": -0.26, "PBEsol": -0.24}, {"member": "Zn_Hf(-2)", "note": "The Zr is on or near a site of its own, 3.5 Å from the nearest part of the defect, and has 7 O at 1.98 to 2.27 Å. It was chosen for its initial-state shift.", "r²SCAN": -0.46, "HSE06": -0.47, "PBEsol": -0.45}], "agreement": {"margin": 0.1, "all methods": {"on_each_member's_sign": {"agree": 14, "disagree": 0}, "on_each_pair's_order": {"agree": 76, "disagree": 0, "too_close_to_tell": 15}}, "HSE06 against r²SCAN": {"on_each_member's_sign": {"agree": 14, "disagree": 0}, "on_each_pair's_order": {"agree": 77, "disagree": 0, "too_close_to_tell": 14}, "mean_difference": 0.005, "mean_absolute_difference_as_percent_of_the_mean_size": 3.6, "mean_absolute_difference_in_changes_between_members_as_percent_of_their_mean_size": 5.1}, "PBEsol against r²SCAN": {"on_each_member's_sign": {"agree": 13, "disagree": 0}, "on_each_pair's_order": {"agree": 65, "disagree": 0, "too_close_to_tell": 13}, "mean_difference": 0.0177, "mean_absolute_difference_as_percent_of_the_mean_size": 4.4, "mean_absolute_difference_in_changes_between_members_as_percent_of_their_mean_size": 5.8}}}, {"quantity": "the Hf 4f shift of the defect's own Hf, or else of the one whose bonds it changes most, or if our count of bonds finds none, of the one within 5.5 Å that has the largest initial-state shift, against its own site in the perfect crystal (or, if it's on none, the mean of the sites), in eV", "methods_and_checks": ["Each is a ΔSCF shift in VASP, with a whole core hole, on r²SCAN's structure in a cell of 144 sites, and is positive for a higher binding energy. A small v is a vacancy. This method missed its lab check: r²SCAN's shifts of hosts' atoms were a mean 56% off those measured for the same bonds at surfaces, at interfaces and in films, mostly too large at charged defects and too small at neutral ones, and its shifts of guests were 89% off. That of Si–H in silicon had the wrong sign, and no metal's line was checked. In our tests on a few gas molecules, this PAW file for Hf, with its frozen core, made Hf 4f shifts from the HfO₂ molecule's line about 0.3 eV (19%) larger than all-electron ΔSCF's in PySCF."], "members": [{"member": "Ag_Hf(-3)", "note": "The Hf is on or near a site of its own, 3.7 Å from the nearest part of the defect, and has 7 O at 1.95 to 2.27 Å. It was chosen for its initial-state shift.", "r²SCAN": -0.66, "HSE06": -0.66, "PBEsol": -0.65}, {"member": "Al_Hf(-1)", "note": "The Hf is on or near a site of its own, 3.7 Å from the nearest part of the defect, and has 7 O at 2.01 to 2.29 Å. It was chosen for its initial-state shift.", "r²SCAN": -0.38, "HSE06": -0.4, "PBEsol": -0.36}, {"member": "Au_Hf(-1)", "note": "The Hf is on or near a site of its own, 4.8 Å from the nearest part of the defect, and has 8 O at 2.03 to 2.48 Å.", "r²SCAN": -0.13, "HSE06": -0.14, "PBEsol": -0.14}, {"member": "Ga_Hf(-1)", "note": "The Hf is on or near a site of its own, 3.7 Å from the nearest part of the defect, and has 7 O at 2.03 to 2.28 Å. It was chosen for its initial-state shift.", "r²SCAN": -0.35, "HSE06": -0.37, "PBEsol": -0.33}, {"member": "Ge_Hf(0)", "note": "The Hf is on or near a site of its own, 3.7 Å from the nearest part of the defect, and has 7 O at 2.01 to 2.30 Å. It was chosen for its initial-state shift.", "r²SCAN": -0.28, "HSE06": -0.29, "PBEsol": -0.26}, {"member": "La_Hf(-1)", "note": "The Hf is on or near a site of its own, 3.8 Å from the nearest part of the defect, and has 7 O at 1.98 to 2.28 Å. It was chosen for its initial-state shift.", "r²SCAN": -0.26, "HSE06": -0.27, "PBEsol": -0.25}, {"member": "Mg_Hf(-2)", "note": "The Hf is on or near a site of its own, 3.6 Å from the nearest part of the defect, and has 7 O at 2.05 to 2.28 Å. It was chosen for its initial-state shift.", "r²SCAN": -0.42, "HSE06": -0.44, "PBEsol": -0.4}, {"member": "Pt_Hf(-4)", "note": "The Hf is on or near a site of its own, 2.6 Å from the nearest part of the defect, and has 7 O at 2.10 to 2.38 Å and 1 Pt at 2.61 Å.", "r²SCAN": -0.87, "HSE06": -0.89, "PBEsol": -0.82}, {"member": "Rh_Hf(-1)", "note": "The Hf is on or near a site of its own, 3.8 Å from the nearest part of the defect, and has 7 O at 2.02 to 2.29 Å. It was chosen for its initial-state shift.", "r²SCAN": -0.37, "HSE06": -0.39, "PBEsol": -0.35}, {"member": "Sb_Hf(+1)", "note": "The Hf is on or near a site of its own, 3.5 Å from the nearest part of the defect, and has 7 O at 2.02 to 2.40 Å. It was chosen for its initial-state shift.", "r²SCAN": 0.2, "HSE06": 0.21, "PBEsol": 0.18}, {"member": "Sc_Hf(-1)", "note": "The Hf is on or near a site of its own, 3.5 Å from the nearest part of the defect, and has 7 O at 2.05 to 2.26 Å. It was chosen for its initial-state shift.", "r²SCAN": -0.21, "HSE06": -0.21, "PBEsol": -0.2}, {"member": "Sr_Hf(-2)", "note": "The Hf is on or near a site of its own, 3.8 Å from the nearest part of the defect, and has 7 O at 1.96 to 2.28 Å. It was chosen for its initial-state shift.", "r²SCAN": -0.43, "HSE06": -0.45, "PBEsol": -0.42}, {"member": "Sr_Hf(0)", "note": "The Hf is on or near a site of its own, 3.7 Å from the nearest part of the defect, and has 8 O at 1.99 to 2.58 Å. Another Hf's initial-state shift in r²SCAN is the other way, -0.27 eV against this one's +0.14.", "r²SCAN": 0.14, "HSE06": 0.17, "PBEsol": 0.11}, {"member": "Ta_Hf(+1)", "note": "The Hf is on or near a site of its own, 3.8 Å from the nearest part of the defect, and has 7 O at 2.03 to 2.24 Å. It was chosen for its initial-state shift.", "r²SCAN": 0.19, "HSE06": 0.2, "PBEsol": 0.19}, {"member": "W_Hf(+2)", "note": "The Hf is on or near a site of its own, 3.8 Å from the nearest part of the defect, and has 7 O at 2.02 to 2.32 Å. It was chosen for its initial-state shift.", "r²SCAN": 0.35, "HSE06": 0.37, "PBEsol": 0.35}, {"member": "Y_Hf(-1)", "note": "The Hf is on or near a site of its own, 3.8 Å from the nearest part of the defect, and has 7 O at 2.00 to 2.27 Å. It was chosen for its initial-state shift.", "r²SCAN": -0.21, "HSE06": -0.22, "PBEsol": -0.21}], "agreement": {"margin": 0.1, "all methods": {"on_each_member's_sign": {"agree": 16, "disagree": 0}, "on_each_pair's_order": {"agree": 94, "disagree": 0, "too_close_to_tell": 26}}, "HSE06 against r²SCAN": {"on_each_member's_sign": {"agree": 16, "disagree": 0}, "on_each_pair's_order": {"agree": 95, "disagree": 0, "too_close_to_tell": 25}, "mean_difference": -0.00563, "mean_absolute_difference_as_percent_of_the_mean_size": 4.2, "mean_absolute_difference_in_changes_between_members_as_percent_of_their_mean_size": 4.8}, "PBEsol against r²SCAN": {"on_each_member's_sign": {"agree": 16, "disagree": 0}, "on_each_pair's_order": {"agree": 94, "disagree": 0, "too_close_to_tell": 26}, "mean_difference": 0.00813, "mean_absolute_difference_as_percent_of_the_mean_size": 4.6, "mean_absolute_difference_in_changes_between_members_as_percent_of_their_mean_size": 5.6}}}]}